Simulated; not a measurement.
{"material": "Im-3 CoSb₃(110) on Fd-3m Si(110)", "family": "junctions of semiconductors and insulators", "design": {"substrate": "Si", "film": "CoSb3", "fit": 1}, "method": "One abrupt interface between two stoichiometric slabs in vacuum, at 0 K, with the film strained to the substrate. Indices are on the axes of each space group's standard setting. Each crystal was relaxed beforehand in r²SCAN+rVV10 in VASP. The learned potential PET-MAD ranked its faces and endings, and with D3 chose the arrangement, and but for magnetic metals and some other magnets set the film's thinning and inner displacements and each slab's far face, which DFT holds as they are. r²SCAN+rVV10 in our DFT code (PAW, 480 eV, dipole correction) relaxed up to 6 Å on each side of the interface, and the same atoms of each slab alone, for up to three pairs of endings. The values are those of the pair with the highest work of separation less the cost of its two cuts, which is the potential's less what the bare slabs gain in DFT. Band edges are those of the unstrained bulk crystals in HSE06, plus any spin–orbit shift from r²SCAN in VASP, lined up by the atoms' potentials in each slab's middle, and followed to the interface along any field there.", "check_against_measurements": {"summary": "The valence offsets were compared with published measurements on 103 pairs, whatever face was measured, and the conduction offsets on 40, many of them derived from measured gaps. They were 0.91 and 0.93 eV off (root mean square). Half of the valence offsets were within 0.38 eV, but 19 missed by over 1 eV, and the worst by 3.9 eV. Sorted afterwards, those with a face that is said to be made neutral by a partly filled plane, or with a warning of a field, did no better than predicting no change, and those with a gap of over 6 eV were about 1.2 eV off. The work and the dipole are unchecked. About a fifth of the library was added after this comparison: most of its magnets, ordered alloys and semimetals, every crystal of over 24 atoms, and those with Pr, Nd or a noble gas.", "properties": {"valence offset": {"bar": "missed, with a mean error in a change of 0.92 eV, against a bar of 0.35 and 1.76 for predicting no change", "least_change_taken_as_resolved": "0.95 eV"}, "conduction offset": {"bar": "missed, with a mean error in a change of 0.70 eV, against a bar of 0.35 and 1.42 for predicting no change", "least_change_taken_as_resolved": "0.95 eV"}}}, "known_limit": "Our DFT code often warns that a k-mesh, which is shifted off Γ, lacks the crystal's symmetry. For 107 bulk crystals with that warning, the HSE06 gaps were within 0.1 eV of VASP's. Its effect on the slabs is untested.", "warnings": ["Nothing tests how far the two crystals would react in time, or whether this interface could be grown. Other faces, endings or oxygen contents can give very different values."], "caution": "Some of these results are doubtful; see the notes after them.", "substrate": {"formula": "Si", "space_group": "Fd-3m", "lattice_lengths_A": [5.431, 5.431, 5.431], "face": "(110)", "cells_in_the_ending": 1, "outer_planes_before_relaxing": "Si₂, Si₂ at 1.9 Å", "hse06_gap_eV": 1.12, "r2scan_rvv10_gap_without_spin_orbit_coupling_eV": 0.72, "spin_orbit_coupling_included": false, "bare_ionisation_energy_eV": 5.51, "bare_electron_affinity_eV": 4.39}, "film": {"formula": "CoSb3", "space_group": "Im-3", "lattice_lengths_A": [9.019, 9.019, 9.019], "face": "(110)", "cells_in_the_ending": 1, "outer_planes_before_relaxing": "Co, Sb₃ at 1.0 Å, Sb₂ at 2.1 Å (the cut goes through a plane of Co₂, and leaves it partly filled, with Co)", "on_the_relaxed_bare_face": "each element's outermost atom lies at a depth of 0.0 Å for Co and 0.2 Å for Sb", "note": "The lattice lengths are the unstrained crystal's, and the bare levels the strained film's.", "hse06_gap_eV": 0.79, "r2scan_rvv10_gap_without_spin_orbit_coupling_eV": 0.49, "spin_orbit_coupling_included": true, "bare_ionisation_energy_eV": 4.67, "bare_electron_affinity_eV": 3.88}, "fit": "2 cells of CoSb₃(110) on 6 of Si(110), with [001] along [1-1-1], in 125.1 Å² and 284 atoms; the film is strained by +4.3% and +4.3% in the plane and −2.5% along its normal", "values": {"valence_offset_eV": 0.3, "conduction_offset_eV": -0.02, "work_of_separation_J_per_m2": 1.89, "shortest_distance_across_A": 2.14, "interface_dipole_eV": -0.53, "alignment": "between types I and II, as the two conduction edges are nearly level"}, "standard_errors": {}, "definitions": {"valence_offset_eV": "The film's valence edge less the substrate's.", "conduction_offset_eV": "The film's conduction edge less the substrate's.", "work_of_separation_J_per_m2": "The energy to part the interface into two relaxed slabs, with the film still strained.", "shortest_distance_across_A": "The shortest distance between an atom of the substrate and one of the film.", "interface_dipole_eV": "How far joining raises the film's levels against the substrate's, from where a common vacuum level puts them."}, "search": ["the learned potential PET-MAD, with D3's dispersion, relaxed 32 placings of 2 pairs of endings, and has a work of separation of 1.91 J/m² for this one", "Si ends, before relaxing and in one cell of its face, in Si₂, Si₂ at 1.9 Å", "CoSb₃ ends, before relaxing and in one cell of its face, in Co, Sb₃ at 1.0 Å, Sb₂ at 2.1 Å (the cut goes through a plane of Co₂, and leaves it partly filled, with Co)", "the far face of Si, away from the interface, is capped with hydrogen, which the count of atoms includes"], "other_endings": ["in the same DFT with CoSb₃ ending in CoSb, Sb₂ at 1.1 Å, Sb₃ at 2.1 Å (the cut goes through a plane of Co₂Sb₂, and leaves it partly filled, with CoSb), which ranks 0.16 J/m² behind: valence offset +0.30 eV, conduction offset −0.02 eV, dipole −0.46 eV and work of separation 1.78 J/m², with a bare ionisation energy of 4.76 eV for CoSb₃ and Co–Si nearest across (its joined cell's furthest atom, of Sb, moved 2.33 Å; less sure, for states deep in a bare slab's gap, a rearranged joined cell and a rearranged bare slab)"], "bonding": "shortest distance across 2.14 Å (Co–Si, the film's atom first); contacts within 1.17 times their covalent radii and 0.7 Å of both atoms' shortest: Co–Si 3.2 per nm² at 2.14–2.32 Å, Sb–Si 8.0 per nm² at 2.55–2.78 Å", "structure": {"cell_A": [[7.681, 5.431, 0.0], [-7.681, 10.862, 0.0], [0.0, 0.0, 61.44]], "symbols": "Si Si Si Si Si Si Si Si Si Si Si Si Si Si Si Si Si Si Si Si Si Si Si Si H H Si Si Si Si Si Si Si Si Si Si Si Si Si Si Si Si Si Si Si Si Si Si Si Si H H Si Si Si Si Si Si Si Si Si Si Si Si Si Si Si Si Si Si Si Si Si Si Si Si H H Si Si Si Si Si Si Si Si Si Si Si Si Si Si Si Si Si Si Si Si Si Si Si Si H H Si Si Si Si Si Si Si Si Si Si Si Si Si Si Si Si Si Si Si Si Si Si Si Si H H Si Si Si Si Si Si Si Si Si Si Si Si Si Si Si Si Si Si Si Si Si Si Si Si H H Co Sb Sb Sb Sb Sb Sb Co Co Sb Sb Sb Sb Sb Sb Co Co Sb Sb Sb Sb Sb Sb Co Co Sb Sb Sb Sb Sb Sb Co Co Sb Sb Sb Sb Sb Sb Co Co Sb Sb Sb Sb Sb Sb Co Co Sb Sb Sb Sb Sb Sb Co Co Sb Sb Sb Sb Sb Sb Co Co Sb Sb Sb Sb Sb Sb Co Co Sb Sb Sb Sb Sb Sb Co Co Sb Sb Sb Sb Sb Sb Co Co Sb Sb Sb Sb Sb Sb Co Co Sb Sb Sb Sb Sb Sb Co Co Sb Sb Sb Sb Sb Sb Co Co Sb Sb Sb Sb Sb Sb Co Co Sb Sb Sb Sb Sb Sb Co", "substrate_atoms": 156, "positions_from_the_learned_potential_A": [[-3.83, 6.79, 8.08], [-1.91, 5.45, 8.08], [-1.91, 9.51, 9.98], [-3.83, 8.15, 9.98], [-3.84, 6.79, 11.9], [-1.92, 5.44, 11.9], [-1.92, 9.5, 13.81], [-3.84, 8.15, 13.81], [-3.84, 6.79, 15.73], [-1.92, 5.43, 15.73], [-1.92, 9.5, 17.65], [-3.84, 8.15, 17.65], [-3.84, 6.79, 19.57], [-1.92, 5.43, 19.57], [-1.92, 9.5, 21.49], [-3.84, 8.15, 21.49], [-3.84, 6.79, 23.41], [-1.92, 5.43, 23.41], [-1.93, 9.51, 25.34], [-3.85, 8.13, 25.38], [-3.85, 6.61, 27.22], [-1.9, 5.32, 27.14], [-2.01, 9.46, 29.09], [-3.38, 7.53, 29.27], [-3.83, 7.65, 6.87], [-1.91, 4.58, 6.87], [-3.83, 12.22, 8.08], [-1.91, 10.88, 8.08], [-1.91, 14.94, 9.98], [3.85, 2.72, 9.98], [-3.84, 12.22, 11.9], [-1.92, 10.87, 11.9], [-1.92, 14.94, 13.81], [-3.84, 13.58, 13.81], [-3.84, 12.22, 15.73], [-1.92, 10.86, 15.73], [5.76, 4.07, 17.65], [3.84, 2.72, 17.65], [-3.84, 12.22, 19.57], [-1.92, 10.86, 19.57], [-1.92, 14.94, 21.49], [3.84, 2.72, 21.49], [-3.84, 12.22, 23.41], [-1.92, 10.86, 23.41], [-1.9, 14.93, 25.32], [3.85, 2.74, 25.31], [-3.83, 12.26, 27.21], [-1.92, 10.9, 27.26], [5.7, 4.28, 29.2], [3.81, 2.78, 29.11], [-3.83, 13.09, 6.87], [-1.91, 10.01, 6.87], [0.01, 1.35, 8.08], [-5.75, 10.88, 8.08], [1.93, 4.08, 9.98], [0.01, 2.72, 9.98], [0.0, 1.36, 11.9], [-5.76, 10.87, 11.9], [1.92, 4.07, 13.81], [0.0, 2.72, 13.81], [0.0, 1.36, 15.73], [-5.76, 10.86, 15.73], [1.92, 4.07, 17.65], [0.0, 2.72, 17.65], [-0.0, 1.36, 19.57], [-5.76, 10.86, 19.57], [1.92, 4.07, 21.49], [0.0, 2.72, 21.49], [0.0, 1.36, 23.41], [-5.76, 10.86, 23.41], [1.92, 4.08, 25.32], [0.02, 2.69, 25.35], [0.01, 1.38, 27.33], [-5.75, 10.91, 27.2], [1.92, 4.14, 29.09], [0.06, 2.76, 29.29], [0.01, 2.22, 6.87], [-5.75, 10.01, 6.87], [0.01, 6.79, 8.08], [1.93, 5.45, 8.08], [1.93, 9.51, 9.98], [0.01, 8.15, 9.98], [0.0, 6.79, 11.9], [1.92, 5.44, 11.9], [1.92, 9.5, 13.81], [0.0, 8.15, 13.81], [-0.0, 6.79, 15.73], [1.92, 5.43, 15.73], [1.92, 9.5, 17.65], [0.0, 8.15, 17.65], [-0.0, 6.79, 19.57], [1.92, 5.43, 19.57], [1.92, 9.5, 21.49], [0.0, 8.15, 21.49], [0.0, 6.79, 23.41], [1.92, 5.43, 23.41], [1.88, 9.5, 25.32], [-0.03, 8.15, 25.31], [-0.06, 6.78, 27.21], [1.9, 5.49, 27.2], [1.87, 9.18, 29.0], [-0.19, 8.0, 29.22], [0.01, 7.65, 6.87], [1.93, 4.58, 6.87], [0.01, 12.22, 8.08], [1.93, 10.88, 8.08], [-5.75, 9.51, 9.98], [0.01, 13.59, 9.98], [0.0, 12.22, 11.9], [1.92, 10.87, 11.9], [-5.76, 9.5, 13.81], [-0.0, 13.58, 13.81], [-0.0, 12.22, 15.73], [1.92, 10.86, 15.73], [-5.76, 9.5, 17.65], [-0.0, 13.58, 17.65], [-0.0, 12.22, 19.57], [1.92, 10.86, 19.57], [-5.76, 9.5, 21.49], [0.0, 13.58, 21.49], [0.0, 12.22, 23.41], [1.92, 10.86, 23.41], [-5.76, 9.5, 25.33], [0.01, 13.56, 25.35], [-0.0, 12.27, 27.34], [1.85, 10.79, 27.28], [-5.64, 9.61, 29.11], [-0.01, 13.82, 29.17], [0.01, 13.09, 6.87], [1.93, 10.01, 6.87], [3.85, 6.79, 8.08], [5.77, 5.45, 8.08], [-1.91, 4.08, 9.98], [3.85, 8.15, 9.98], [3.84, 6.79, 11.9], [5.76, 5.44, 11.9], [-1.92, 4.07, 13.81], [3.84, 8.15, 13.81], [3.84, 6.79, 15.73], [5.76, 5.43, 15.73], [-1.92, 4.07, 17.65], [3.84, 8.15, 17.65], [3.84, 6.79, 19.57], [5.76, 5.43, 19.57], [-1.92, 4.07, 21.49], [3.84, 8.15, 21.49], [3.84, 6.79, 23.41], [5.76, 5.43, 23.41], [-1.91, 4.0, 25.25], [3.81, 8.15, 25.33], [3.85, 6.78, 27.24], [5.76, 5.47, 27.2], [-1.91, 3.98, 29.06], [3.88, 7.9, 29.3], [3.85, 7.65, 6.87], [5.77, 4.58, 6.87], [0.24, 3.81, 54.57], [2.19, 2.58, 53.87], [4.49, 4.4, 53.84], [-1.71, 10.77, 53.79], [0.25, 5.36, 52.75], [2.73, 6.91, 52.78], [-0.49, 8.93, 51.86], [-1.76, 14.78, 51.8], [-5.55, 12.02, 51.8], [-2.99, 12.5, 51.75], [3.97, 5.14, 50.73], [1.56, 3.44, 50.76], [-1.76, 10.72, 49.76], [-5.6, 10.66, 49.67], [-0.44, 14.34, 49.65], [-3.64, 9.32, 48.68], [0.19, 3.89, 48.68], [6.0, 5.24, 47.71], [0.83, 1.59, 47.71], [2.15, 5.2, 47.6], [-3.58, 10.74, 46.6], [-1.17, 12.45, 46.6], [3.37, 3.46, 45.61], [-5.56, 12.03, 45.57], [-1.72, 14.75, 45.57], [0.86, 7.02, 45.54], [0.13, 10.6, 44.54], [-2.27, 8.9, 44.54], [2.08, 5.29, 43.55], [-1.76, 13.4, 43.44], [-4.28, 11.62, 43.44], [0.2, 3.88, 42.46], [-3.65, 9.32, 42.46], [2.16, 2.52, 41.49], [4.67, 4.3, 41.49], [-1.69, 10.63, 41.38], [0.26, 5.31, 40.38], [2.67, 7.02, 40.38], [-0.47, 8.89, 39.39], [-1.72, 14.75, 39.35], [-5.56, 12.03, 39.35], [-2.98, 12.45, 39.32], [3.98, 5.17, 38.32], [1.57, 3.47, 38.32], [-1.76, 10.72, 37.33], [-5.6, 10.68, 37.22], [-0.44, 14.33, 37.22], [-3.64, 9.32, 36.25], [0.19, 3.89, 36.25], [6.0, 5.25, 35.2], [0.82, 1.59, 35.24], [2.18, 5.18, 35.19], [-3.66, 10.8, 34.25], [-1.26, 12.46, 34.33], [3.44, 3.4, 33.22], [-5.54, 12.05, 33.08], [-1.65, 14.63, 33.1], [0.85, 7.03, 33.19], [0.01, 10.53, 32.29], [-2.4, 8.96, 32.31], [2.32, 5.38, 31.34], [-1.39, 12.89, 31.26], [-4.25, 11.72, 30.92], [-3.88, 9.35, 30.34], [0.24, 11.95, 54.57], [2.19, 10.73, 53.87], [-3.19, 7.12, 53.84], [-1.71, 2.62, 53.79], [0.25, 13.5, 52.75], [-4.95, 9.63, 52.78], [-0.49, 0.79, 51.86], [-1.76, 6.63, 51.8], [2.13, 9.3, 51.8], [-2.99, 4.35, 51.75], [-3.71, 7.86, 50.73], [1.56, 11.59, 50.76], [-1.76, 2.57, 49.76], [2.08, 7.95, 49.67], [-0.44, 6.19, 49.65], [4.04, 6.6, 48.68], [0.19, 12.03, 48.68], [-1.68, 7.95, 47.71], [0.83, 9.73, 47.71], [-5.53, 7.91, 47.6], [4.1, 8.02, 46.6], [-1.17, 4.31, 46.6], [-4.31, 6.18, 45.61], [2.12, 9.31, 45.57], [-1.72, 6.6, 45.57], [-6.82, 9.74, 45.54], [0.13, 2.46, 44.54], [5.41, 6.18, 44.54], [-5.6, 8.0, 43.55], [-1.76, 5.25, 43.44], [3.4, 8.9, 43.44], [0.2, 12.03, 42.46], [4.03, 6.6, 42.46], [2.16, 10.67, 41.49], [-3.01, 7.02, 41.49], [-1.69, 2.48, 41.38], [0.26, 13.45, 40.38], [-5.01, 9.74, 40.38], [-0.47, 0.75, 39.39], [-1.72, 6.6, 39.35], [2.12, 9.32, 39.35], [-2.98, 4.31, 39.32], [-3.71, 7.89, 38.32], [1.57, 11.61, 38.32], [-1.76, 2.57, 37.33], [2.08, 7.97, 37.22], [-0.44, 6.19, 37.22], [4.04, 6.6, 36.25], [0.19, 12.03, 36.25], [-1.67, 7.95, 35.31], [0.81, 9.73, 35.33], [-5.55, 7.94, 35.25], [4.12, 7.99, 34.05], [-1.16, 4.27, 34.06], [-4.15, 6.09, 33.54], [2.06, 9.29, 33.22], [-1.69, 6.63, 33.14], [-6.79, 9.72, 33.15], [0.14, 2.21, 31.91], [5.62, 5.74, 31.54], [-5.48, 7.75, 31.45], [-1.63, 6.1, 30.65], [3.17, 9.86, 31.08], [3.73, 7.41, 31.55]], "relaxed_positions_A": [[-3.83, 6.79, 8.08], [-1.91, 5.45, 8.08], [-1.91, 9.51, 9.98], [-3.83, 8.15, 9.98], [-3.84, 6.79, 11.9], [-1.92, 5.44, 11.9], [-1.92, 9.5, 13.81], [-3.84, 8.15, 13.81], [-3.84, 6.79, 15.73], [-1.92, 5.43, 15.73], [-1.92, 9.5, 17.65], [-3.84, 8.15, 17.65], [-3.84, 6.79, 19.57], [-1.92, 5.43, 19.57], [-1.92, 9.5, 21.49], [-3.84, 8.15, 21.49], [-3.84, 6.79, 23.41], [-1.92, 5.43, 23.41], [-1.92, 9.52, 25.35], [-3.84, 8.13, 25.37], [-3.86, 6.62, 27.2], [-1.89, 5.33, 27.14], [-1.97, 9.5, 29.13], [-3.32, 7.61, 29.2], [-3.83, 7.65, 6.87], [-1.91, 4.58, 6.87], [-3.83, 12.22, 8.08], [-1.91, 10.88, 8.08], [-1.91, 14.94, 9.98], [3.85, 2.72, 9.98], [-3.84, 12.22, 11.9], [-1.92, 10.87, 11.9], [-1.92, 14.94, 13.81], [-3.84, 13.58, 13.81], [-3.84, 12.22, 15.73], [-1.92, 10.86, 15.73], [5.76, 4.07, 17.65], [3.84, 2.72, 17.65], [-3.84, 12.22, 19.57], [-1.92, 10.86, 19.57], [-1.92, 14.94, 21.49], [3.84, 2.72, 21.49], [-3.84, 12.22, 23.41], [-1.92, 10.86, 23.41], [-1.88, 14.93, 25.32], [3.86, 2.75, 25.3], [-3.8, 12.28, 27.21], [-1.91, 10.89, 27.27], [5.76, 4.28, 29.22], [3.83, 2.79, 29.13], [-3.83, 13.09, 6.87], [-1.91, 10.01, 6.87], [0.01, 1.35, 8.08], [-5.75, 10.88, 8.08], [1.93, 4.08, 9.98], [0.01, 2.72, 9.98], [0.0, 1.36, 11.9], [-5.76, 10.87, 11.9], [1.92, 4.07, 13.81], [0.0, 2.72, 13.81], [0.0, 1.36, 15.73], [-5.76, 10.86, 15.73], [1.92, 4.07, 17.65], [0.0, 2.72, 17.65], [0.0, 1.36, 19.57], [-5.76, 10.86, 19.57], [1.92, 4.07, 21.49], [0.0, 2.72, 21.49], [0.0, 1.36, 23.41], [-5.76, 10.86, 23.41], [1.93, 4.09, 25.33], [0.03, 2.69, 25.36], [0.01, 1.38, 27.34], [-5.73, 10.94, 27.2], [1.93, 4.15, 29.09], [0.08, 2.77, 29.3], [0.01, 2.22, 6.87], [-5.75, 10.01, 6.87], [0.01, 6.79, 8.08], [1.93, 5.45, 8.08], [1.93, 9.51, 9.98], [0.01, 8.15, 9.98], [0.0, 6.79, 11.9], [1.92, 5.44, 11.9], [1.92, 9.5, 13.81], [0.0, 8.15, 13.81], [0.0, 6.79, 15.73], [1.92, 5.43, 15.73], [1.92, 9.5, 17.65], [0.0, 8.15, 17.65], [0.0, 6.79, 19.57], [1.92, 5.43, 19.57], [1.92, 9.5, 21.49], [0.0, 8.15, 21.49], [0.0, 6.79, 23.41], [1.92, 5.43, 23.41], [1.88, 9.51, 25.33], [-0.02, 8.15, 25.32], [-0.06, 6.8, 27.23], [1.91, 5.51, 27.21], [1.92, 9.17, 29.02], [-0.15, 8.02, 29.24], [0.01, 7.65, 6.87], [1.93, 4.58, 6.87], [0.01, 12.22, 8.08], [1.93, 10.88, 8.08], [-5.75, 9.51, 9.98], [0.01, 13.59, 9.98], [0.0, 12.22, 11.9], [1.92, 10.87, 11.9], [-5.76, 9.5, 13.81], [0.0, 13.58, 13.81], [0.0, 12.22, 15.73], [1.92, 10.86, 15.73], [-5.76, 9.5, 17.65], [0.0, 13.58, 17.65], [0.0, 12.22, 19.57], [1.92, 10.86, 19.57], [-5.76, 9.5, 21.49], [0.0, 13.58, 21.49], [0.0, 12.22, 23.41], [1.92, 10.86, 23.41], [-5.75, 9.51, 25.33], [0.03, 13.56, 25.36], [-0.0, 12.26, 27.34], [1.86, 10.79, 27.3], [-5.56, 9.56, 29.07], [0.03, 13.78, 29.2], [0.01, 13.09, 6.87], [1.93, 10.01, 6.87], [3.85, 6.79, 8.08], [5.77, 5.45, 8.08], [-1.91, 4.08, 9.98], [3.85, 8.15, 9.98], [3.84, 6.79, 11.9], [5.76, 5.44, 11.9], [-1.92, 4.07, 13.81], [3.84, 8.15, 13.81], [3.84, 6.79, 15.73], [5.76, 5.43, 15.73], [-1.92, 4.07, 17.65], [3.84, 8.15, 17.65], [3.84, 6.79, 19.57], [5.76, 5.43, 19.57], [-1.92, 4.07, 21.49], [3.84, 8.15, 21.49], [3.84, 6.79, 23.41], [5.76, 5.43, 23.41], [-1.9, 4.01, 25.26], [3.82, 8.16, 25.34], [3.87, 6.8, 27.26], [5.77, 5.46, 27.21], [-1.9, 4.0, 29.08], [3.93, 7.9, 29.35], [3.85, 7.65, 6.87], [5.77, 4.58, 6.87], [0.2, 3.78, 54.63], [2.15, 2.56, 53.92], [4.45, 4.38, 53.9], [-1.76, 10.74, 53.85], [0.2, 5.33, 52.81], [2.69, 6.89, 52.84], [-0.54, 8.91, 51.92], [-1.81, 14.76, 51.86], [-5.6, 12.0, 51.86], [-3.04, 12.48, 51.8], [3.92, 5.12, 50.78], [1.51, 3.42, 50.82], [-1.8, 10.69, 49.82], [-5.65, 10.64, 49.73], [-0.48, 14.32, 49.71], [-3.69, 9.29, 48.74], [0.14, 3.86, 48.74], [5.95, 5.21, 47.76], [0.79, 1.56, 47.76], [2.1, 5.17, 47.66], [-3.63, 10.72, 46.65], [-1.22, 12.43, 46.66], [3.32, 3.44, 45.67], [-5.61, 12.01, 45.63], [-1.77, 14.72, 45.63], [0.81, 7.0, 45.6], [0.09, 10.58, 44.6], [-2.32, 8.87, 44.6], [2.03, 5.26, 43.61], [-1.81, 13.38, 43.49], [-4.33, 11.59, 43.5], [0.15, 3.86, 42.52], [-3.7, 9.29, 42.52], [2.11, 2.5, 41.55], [4.63, 4.28, 41.55], [-1.74, 10.61, 41.44], [0.21, 5.28, 40.44], [2.62, 7.0, 40.44], [-0.52, 8.87, 39.45], [-1.77, 14.72, 39.41], [-5.61, 12.01, 39.41], [-3.03, 12.43, 39.38], [3.93, 5.15, 38.38], [1.52, 3.44, 38.38], [-1.81, 10.69, 37.39], [-5.65, 10.66, 37.28], [-0.49, 14.31, 37.28], [-3.69, 9.29, 36.3], [0.14, 3.86, 36.31], [5.95, 5.22, 35.24], [0.78, 1.56, 35.28], [2.12, 5.16, 35.22], [-3.69, 10.77, 34.31], [-1.29, 12.42, 34.37], [3.4, 3.39, 33.24], [-5.57, 12.03, 33.13], [-1.7, 14.6, 33.14], [0.81, 7.04, 33.19], [-0.05, 10.54, 32.35], [-2.46, 8.98, 32.36], [2.26, 5.35, 31.37], [-1.43, 12.86, 31.29], [-4.23, 11.73, 30.95], [-3.88, 9.36, 30.37], [0.2, 11.93, 54.63], [2.15, 10.7, 53.92], [-3.23, 7.09, 53.9], [-1.76, 2.6, 53.85], [0.2, 13.48, 52.81], [-5.0, 9.6, 52.84], [-0.54, 0.77, 51.92], [-1.81, 6.61, 51.86], [2.08, 9.28, 51.86], [-3.04, 4.33, 51.8], [-3.76, 7.84, 50.78], [1.51, 11.57, 50.82], [-1.8, 2.55, 49.82], [2.03, 7.92, 49.73], [-0.48, 6.17, 49.71], [3.99, 6.58, 48.74], [0.14, 12.01, 48.74], [-1.73, 7.93, 47.76], [0.79, 9.71, 47.76], [-5.58, 7.89, 47.66], [4.05, 8.0, 46.65], [-1.22, 4.28, 46.66], [-4.36, 6.15, 45.67], [2.07, 9.29, 45.63], [-1.77, 6.58, 45.63], [-6.87, 9.72, 45.6], [0.09, 2.43, 44.6], [5.36, 6.16, 44.6], [-5.65, 7.98, 43.61], [-1.81, 5.23, 43.49], [3.35, 8.88, 43.5], [0.15, 12.01, 42.52], [3.98, 6.58, 42.52], [2.11, 10.64, 41.55], [-3.05, 7.0, 41.55], [-1.74, 2.46, 41.44], [0.21, 13.43, 40.44], [-5.06, 9.71, 40.44], [-0.52, 0.72, 39.45], [-1.77, 6.58, 39.41], [2.07, 9.29, 39.41], [-3.03, 4.28, 39.38], [-3.75, 7.86, 38.38], [1.52, 11.59, 38.38], [-1.81, 2.55, 37.39], [2.03, 7.94, 37.28], [-0.49, 6.16, 37.28], [3.99, 6.58, 36.3], [0.14, 12.01, 36.31], [-1.71, 7.94, 35.36], [0.76, 9.71, 35.4], [-5.6, 7.92, 35.29], [4.04, 7.95, 34.07], [-1.24, 4.26, 34.11], [-4.21, 6.08, 33.56], [2.01, 9.3, 33.3], [-1.73, 6.63, 33.18], [-6.81, 9.67, 33.19], [0.13, 2.18, 31.92], [5.6, 5.71, 31.55], [-5.49, 7.78, 31.45], [-1.63, 6.15, 30.66], [3.19, 9.8, 31.15], [3.7, 7.33, 31.58]], "largest_force_eV_per_A": 0.021}, "notes_on_the_results": {"warnings": ["Alone, the slab of Si has states deep in its gap, as a face that isn't fully reconstructed does. Its bare levels, the dipole and the work may therefore be far from a real surface's, and so may the line-up where the crystals hardly bond.", "Alone, the slab of CoSb₃ has states deep in its gap, as a face that isn't fully reconstructed does. Its bare levels, the dipole and the work may therefore be far from a real surface's, and so may the line-up where the crystals hardly bond.", "The joined cell has next to no gap in r²SCAN, so the offsets depend on how the states there are filled.", "The joined cell has rearranged, moving an atom of Co in CoSb₃ by 1.7 Å, and another search could end elsewhere.", "Alone, the slab of CoSb₃ has rearranged, moving an atom of Co by 2.2 Å. Its bare levels are that slab's, and the work is measured against it."]}, "run_times": ["structure search with the learned potential PET-MAD and D3 (284 atoms): 886 s on 16 vCPUs (AMD EPYC).", "r²SCAN+rVV10 potentials and edges of a bulk crystal in our DFT code, 2 runs (2 to 16 atoms): 5 to 6 s each on 16 vCPUs (AMD EPYC, Intel Xeon).", "HSE06 band edges of a bulk crystal in our DFT code, 2 runs (2 to 16 atoms): 6 to 13 s each on 16 vCPUs (AMD EPYC, Intel Xeon).", "r²SCAN+rVV10 relaxation of a slab in our DFT code, 5 runs (128 to 284 atoms): 200 to 1,525 s each on 16 vCPUs (AMD EPYC, Intel Xeon).", "r²SCAN+rVV10 single point of a slab in our DFT code, 5 runs (128 to 284 atoms): 39 to 480 s each on 16 vCPUs (AMD EPYC, Intel Xeon)."]}